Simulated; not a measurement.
{"formula": "Ta3W2Mo3", "space_group": "Immm", "property": "Bader charges", "method": {"name": "r²SCAN, with Bader's analysis of the density", "program": "our DFT code", "known_error": "In our tests on over 100 crystals, our DFT code's and VASP's mean charges of an element differed by 0.01 e in the median, and by about 0.3 e at most, in perchlorates, where our DFT code's match a calculation with all the electrons."}, "notes": ["Sites are numbered by element in the order of the structure's list, and are given only where an element's atoms differ by 0.05 e or more.", "A Bader charge is not an oxidation state: in a salt it's usually smaller, and in an alloy it also counts how the atoms share the space.", "Our own script averages the atoms' charges, and gives any maximum of the density on a bond between two like atoms of a non-metal or metalloid to those atoms.", "Electrons between the atoms, as in an electride, count as an atom's unless the density has a maximum there.", "The values leave out spin–orbit coupling."], "caution": "The crystal's structure or ground state is in some doubt; see the notes after the results.", "structure": {"cell": {"a": 3.2, "b": 4.523, "c": 18.177}, "sites": [["Ta", "2a", 0, 0, 0], ["Ta", "4j", 0.5, 0, 0.3756], ["W", "4i", 0, 0, 0.2473], ["Mo", "2c", 0.5, 0.5, 0], ["Mo", "4j", 0.5, 0, 0.1281]], "relaxed_in": "r²SCAN", "starting_structure": "a guess, made by putting other elements into another crystal's structure, and relaxing or resizing it with learned potentials"}, "values": {"mean_charges_e": {"Ta": 0.63, "W": -0.27, "Mo": -0.45}, "charges_of_unlike_sites_e": {"Ta1": 0.57, "Ta2": 0.66, "Mo1": -0.61, "Mo2": -0.37}, "mean_basin_volumes_Å3": {"Ta": 15.2, "W": 17.3, "Mo": 17.1}}, "ground_state": {"method": "r²SCAN", "program": "our DFT code", "energy_above_hull_meV_per_atom": 0, "magnetic_order": "none"}, "notes_on_the_results": {"notes": ["The remaining notes are on the crystal's structure and ground state.", "Learned potentials relaxed some other structures of this formula and put them higher, and DFT didn't calculate them, so one may still be lower."]}, "run_times": {"this_property": ["Our DFT code, r²SCAN single point with Bader charges (8 atoms, 640 k-points): 56 s on 4 vCPUs (AMD EPYC)."]}}